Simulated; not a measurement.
{"formula": "K2PdH2F8", "space_group": "P2_1/c", "property": "orbital make-up of the electronic states", "method": {"name": "r²SCAN, with Löwdin's projections of the states", "program": "our DFT code", "known_error": "In our tests on 61 crystals, our DFT code and VASP agreed within 0.05 eV on a centre and 1 point on a share nine times in ten, but another choice of orbitals often changes a share by 10 to 60% of itself, and typically moves a centre by 0.1 eV, or by 0.3 for an early metal's d and 0.7 for a metal's p."}, "notes": ["Our DFT code projects the states on free atoms' orbitals, made orthogonal by Löwdin's method, and our own script averages over energy, so counts and shares are approximate.", "A shell's centre is the mean energy of the middle 80% of its filled states, over all its element's atoms, and its marks are the means around their 10% and 90% points. Its count includes its share of the bonds, so a formally empty shell has one too.", "What a shell has below the lowest energy that is counted, as in the 2s bands of N, O and F, is left out, so its count can be short.", "Energies are from the valence-band top, and states are counted down to −12 eV, or −17 for K 3p. A shell may have gaps between its marks, so its centre is a mean and needn't be a level. Weight in a distant band can pull a mark far out, and the centre too.", "The shares of the highest filled and the lowest empty state are means over any states that are degenerate with them. Those within 0.3 eV can differ, since a flatter band nearby can outweigh that state.", "The rest of the states lies in shells that aren't named, such as most elements' outer s, or in no orbital, as between the atoms. Most metals' empty p shells aren't projected on, so their neighbours' counts and shares take in part of that weight.", "The remaining notes are on the crystal's structure and ground state.", "In our tests on compounds of Rh, Ir, Pd, Pt or Au with oxygen or a halogen, the gap in r²SCAN was typically 30 to 50% narrower than HSE06's, which may itself be too wide."], "values": {"filled_shells": {"K 3p": {"electrons_per_atom": 6.0, "centre_eV": -10.03, "lower_mark_eV": -10.1, "upper_mark_eV": -10.0}, "Pd 4d": {"electrons_per_atom": 7.5, "centre_eV": -3.35, "lower_mark_eV": -5.6, "upper_mark_eV": -0.2}, "H 1s": {"electrons_per_atom": 0.3, "centre_eV": -6.5, "lower_mark_eV": -6.7, "upper_mark_eV": -5.5}, "F 2p": {"electrons_per_atom": 5.6, "centre_eV": -2.74, "lower_mark_eV": -5.5, "upper_mark_eV": -1.1}}, "shares_within_0.3_eV_of_the_valence_band_top_percent": {"F 2p": 57, "Pd 4d": 41, "the rest": 2}, "shares_within_0.3_eV_of_the_conduction_band_bottom_percent": {"Pd 4d": 51, "F 2p": 44, "the rest": 5}, "shares_of_the_highest_filled_state_percent": {"F 2p": 58, "Pd 4d": 39, "the rest": 2}, "shares_of_the_lowest_empty_state_percent": {"Pd 4d": 52, "F 2p": 43, "the rest": 5}}, "structure": {"cell": {"a": 5.349, "b": 7.942, "c": 8.519, "beta": 92.38}, "sites": [["K", "4e", 0.427, 0.1877, 0.7165], ["Pd", "2a", 0, 0, 0], ["H", "4e", 0.1439, 0.6609, 0.0495], ["F", "4e", 0.0922, 0.2318, 0.9665], ["F", "4e", 0.1727, 0.0035, 0.2014], ["F", "4e", 0.2969, 0.5713, 0.4026], ["F", "4e", 0.3019, 0.6034, 0.0569]], "relaxed_in": "r²SCAN", "starting_structure": "a guess, made by putting other elements into another crystal's structure, and relaxing or resizing it with learned potentials"}, "ground_state": {"method": "r²SCAN", "program": "our DFT code", "energy_above_hull_meV_per_atom": 0, "magnetic_order": "none"}, "notes_on_the_results": {"notes": ["The highest energy at which K 3p holds most of the states is −9.96 eV, and the next band begins 3.15 eV above that."]}, "run_times": {"this_property": ["Our DFT code, r²SCAN single point with density of states (26 atoms, 60 k-points, 539-point k-mesh for the density of states): 31 s on 16 vCPUs (AMD EPYC)."]}}